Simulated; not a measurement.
{"series": "Adsorption of pyrrole on bare oxides", "what_changes": "the oxide", "about": "These values are gathered from the members' own records, and the series may have further members that aren't given here. A pair of members is compared in the methods that have both. The methods disagree on it if two put it in opposite orders, each by more than any stated margin, and it's otherwise too close to tell if one is within that margin. Signs are counted likewise. A percentage is null where the mean size is within the margin. Agreement between methods doesn't show that they're right.", "quantities": [{"quantity": "adsorption energy, in eV", "methods_and_checks": ["Plane-wave PAW DFT, with one adsorbate in a periodic slab's cell. A learned potential proposed the poses, r²SCAN+rVV10 relaxed the best, and the other functionals took its lowest structure, which they relaxed again on metals and left as it was elsewhere, so another form may be lower in them. Each value is for the lowest structure found in which the adsorbate stays whole, counted from the clean slab and the free adsorbate, and is negative for binding. A member that reacted in every start, or in effect in its lowest structure, is missing. Reactions weren't searched for and no barrier was calculated, so a member with no remark on a lower product may be only metastable too. Members can also differ in their cell, as each one's coverage shows, and unlike surfaces in their slab's thickness and in how fully they're ended."], "members": [{"member": "bare α-Al₂O₃(0001)", "note": "0.7 per nm²; C bonded to the surface's Al at 2.23 Å", "r²SCAN+rVV10": -1.39, "rev-vdW-DF2": -1.22, "RPBE-D3": -1.24, "HSE06-D3": -1.5, "ωB97M-V": -1.42}, {"member": "bare anatase TiO₂(101)", "note": "0.9 per nm²; C bonded to the surface's Ti at 2.75 Å, hydrogen-bonded", "r²SCAN+rVV10": -0.89, "rev-vdW-DF2": -0.72, "RPBE-D3": -0.76, "HSE06-D3": -0.94, "ωB97M-V": -0.9}, {"member": "bare Cu₂O(111)", "note": "0.8 per nm²; C bonded to the surface's Cu at 2.10 Å, hydrogen-bonded; counted from a metastable form of the clean slab", "r²SCAN+rVV10": -1.7, "rev-vdW-DF2": -1.51, "RPBE-D3": -1.65, "HSE06-D3": -1.72, "ωB97M-V": -1.76}, {"member": "bare monoclinic ZrO₂(-111)", "note": "0.8 per nm²; C partly bonded to the surface's Zr at 2.98 Å, hydrogen-bonded", "r²SCAN+rVV10": -1.28, "rev-vdW-DF2": -1.09, "RPBE-D3": -1.04, "HSE06-D3": -1.32, "ωB97M-V": -1.34}, {"member": "bare α-MoO₃(010)", "note": "0.8 per nm²; hydrogen-bonded; its own record has a doubt", "r²SCAN+rVV10": -0.5, "rev-vdW-DF2": -0.5, "RPBE-D3": -0.47, "HSE06-D3": -0.32}, {"member": "bare monoclinic HfO₂(-111)", "note": "0.8 per nm²; C partly bonded to the surface's Hf at 2.94 Å, hydrogen-bonded", "r²SCAN+rVV10": -1.34, "rev-vdW-DF2": -1.11, "RPBE-D3": -1.06, "HSE06-D3": -1.34, "ωB97M-V": -1.39}, {"member": "bare monoclinic WO₃(001)", "note": "0.9 per nm²; C partly bonded to the surface's W at 2.84 Å, hydrogen-bonded", "r²SCAN+rVV10": -0.95, "rev-vdW-DF2": -0.75, "RPBE-D3": -0.83, "HSE06-D3": -0.92, "ωB97M-V": -0.9}], "agreement": {"margin": 0.05, "all methods": {"on_each_member's_sign": {"agree": 7, "disagree": 0}, "on_each_pair's_order": {"agree": 18, "disagree": 0, "too_close_to_tell": 3}}, "rev-vdW-DF2 against r²SCAN+rVV10": {"on_each_member's_sign": {"agree": 7, "disagree": 0}, "on_each_pair's_order": {"agree": 18, "disagree": 0, "too_close_to_tell": 3}, "mean_difference": 0.164, "mean_absolute_difference_as_percent_of_the_mean_size": 14.3, "mean_absolute_difference_in_changes_between_members_as_percent_of_their_mean_size": 15.4}, "RPBE-D3 against r²SCAN+rVV10": {"on_each_member's_sign": {"agree": 7, "disagree": 0}, "on_each_pair's_order": {"agree": 19, "disagree": 0, "too_close_to_tell": 2}, "mean_difference": 0.143, "mean_absolute_difference_as_percent_of_the_mean_size": 12.4, "mean_absolute_difference_in_changes_between_members_as_percent_of_their_mean_size": 23.2}, "HSE06-D3 against r²SCAN+rVV10": {"on_each_member's_sign": {"agree": 7, "disagree": 0}, "on_each_pair's_order": {"agree": 18, "disagree": 0, "too_close_to_tell": 3}, "mean_difference": -0.00143, "mean_absolute_difference_as_percent_of_the_mean_size": 5.3, "mean_absolute_difference_in_changes_between_members_as_percent_of_their_mean_size": 21.4}, "ωB97M-V against r²SCAN+rVV10": {"on_each_member's_sign": {"agree": 6, "disagree": 0}, "on_each_pair's_order": {"agree": 12, "disagree": 0, "too_close_to_tell": 3}, "mean_difference": -0.0267, "mean_absolute_difference_as_percent_of_the_mean_size": 3.4, "mean_absolute_difference_in_changes_between_members_as_percent_of_their_mean_size": 13.3}}}]}